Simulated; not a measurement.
{"series": "Thermal ALD from Ir(CH2CHCH2)3 and O2", "what_changes": "the film or its face", "about": "These values are gathered from the members' own records, and the series may have further members that aren't given here. A pair of members is compared in the methods that have both. The methods disagree on it if two put it in opposite orders, each by more than any stated margin, and it's otherwise too close to tell if one is within that margin. Signs are counted likewise. A percentage is null where the mean size is within the margin. Agreement between methods doesn't show that they're right.", "quantities": [{"quantity": "the lowest temperature at which the film grows, limited or not, in K", "methods_and_checks": ["Our own mean-field simulations of thermal ALD on one face of the film, every 25 °C from 50 to 650 °C, with rate constants from plane-wave DFT: rev-vdW-DF2's structures and vibrations, and each functional's single points. Doses are 10 Pa of the precursor for 2 s and 100 Pa of each co-reactant for 10 s. optB88-vdW is close kin to rev-vdW-DF2, and RPBE has no dispersion, which can give a molecule a false barrier to landing. The model has only the film's own surface and buries free carbon only where a quantity says so, so it can miss the decomposition that ends a real window. It assumes that by-products never return, so that an uphill cycle can run, that a dose of Si or B limits itself, and that just one layer of a compound film can react in a cycle, and mixes freely. It also assumes that H and a co-reactant's own species don't crowd the precursor's, though in DFT's layers they do. Many windows rest on that, so a note gives rev-vdW-DF2's value with shared crowding where it differs. Each cycle has its own list of steps, whose choice can change a carbon-bearing precursor's growth hundreds of times, and decide whether there is any. A full layer can jam, since a step's products need their whole size in it, which can give a false lack of growth. Growth counts as the film's where it's near its composition, the precursor doesn't go on depositing with its residues, and no one foreign solid stays favoured, with over one atom a nm² of its foreign elements on the face, through all the doses (in unlimited growth, the precursor's) of the last cycle, or of most of the last ones where they swing. One usually is after some dose, so a real film may be impure. Growth doesn't count as self-limited where a longer dose of the precursor, or of a co-reactant with Al or Zn, was found to raise the deposit steeply, to several layers. All four functionals put every checked deposition from a halide, a carbonyl or RuO4 too far uphill, by about half of its enthalpy's mean size, so a lack of growth, or etching, may be false even where they agree. This model missed our pass mark against published processes (70% of each outcome right, and temperatures within 50 K, better than guessing their median and 75% in order). So did an earlier version, whose cases guided its changes. It ran at its own doses, on flat faces, and is fitted to no case, but wasn't built blind to any. Growth counted, self-limited or not, at any temperature that the paper tried, unless one foreign solid stayed favoured. The figures are rev-vdW-DF2's. Its new cases are too few for a pass. Of 6 processes that grew the metal, it grew it in 3, but all of those are just old cases with one more dose. In 6 that grew an oxide or a nitride, it grew no metal, but nothing else either. For 7 precursors, its temperatures of decomposition were a mean 219 K from the published ones (42% of the absolute temperature; +162 K with its sign), or 120 K (23%; +40 K) if their carbon can become graphite, against 85 K for guessing their median. Many of the published ones are only upper bounds, and one is disputed. On the old cases, which are no test of the changes, it grew the metal in 19 of the 24 that did (RPBE in 4, and rev-vdW-DF2 in 2 if every adsorbate crowds every other), and wrongly in 3 of the 11 that didn't. It was off by 78 K (16%; +58 K) in 18 lowest reported temperatures of growth, against 47 K for guessing, and by 267 K (50%; +255 K) in 8 of decomposition, or 126 K (24%; +37 K) with graphite, against 86 K. Temperatures outside 50 to 650 °C count as those ends, and without graphite 9 of the 15 precursors didn't decompose below 650 °C. Most of the processes that grew the metal burn the ligands of Ru, Rh or Ir, and none confirms the model's growth from a chloride, or of a silicide or an aluminide. The model also missed our pass mark on published processes for Co, Cu, Ni, Pt, W and four nitrides, with no silicide or aluminide among them. They were listed beforehand, but the model was then changed after runs on closely related cycles, and a few weren't calculated. In rev-vdW-DF2 it grew the metal in 13 of 15 that did (7 if every adsorbate crowds every other, and 4 in RPBE), though two of those were only a Cu precursor's own decomposition. The count stayed at 13 until more of nitrogen's steps were added, which made it 14, but that came after these results had been seen, so the gain is no test. It grew the metal in just 2 of 12 more that had been set aside as poorer tests. It grew a conducting nitride in 2 of 10 that did, and only from 450 °C. Of 28 that gave an oxide, another nitride or nothing, it wrongly grew the conductor in 11 (4 with that crowding), and nothing in 14. With O₂ or O₃ as the only co-reactant, all 12 processes of Co, Cu, Ni and W really gave oxides, but it gave the metal in 7. It was off by a mean 122 K (23% of the absolute temperature; +89 K with its sign) in 11 lowest reported temperatures of growth, most of all on the nitrides, against 79 K for guessing their median. In 11 temperatures of decomposition, many only bounds and none on Cu or Ni, it was off by 264 K (51%; +264 K), or 135 K (26%; +84 K) with graphite, against 66 K. Those figures count as 650 °C the 2 that didn't grow below that, and the 7 that didn't decompose (1 with graphite)."], "members": [{"member": "Ir(100)", "note": "None up to 923 K in RPBE. With shared crowding, none. The cycles already deposit from 423 K in r²SCAN+rVV10 (solid IrO2), and only the favouring of that solid keeps this from counting. How much of it would form wasn't calculated. At 250 °C rev-vdW-DF2 favours solid C after Ir(CH2CHCH2)3, by 0.52 eV an atom; and IrO2 after O2, by 0.47 eV an atom. The model keeps such atoms on top, for another dose to remove, so a real film may be less pure, or that solid. The precursor's carbon has no sink in the model's main runs, so any that stays shuts the face, and limits the growth by assumption. A lack of deposition by the precursor alone, or a window's upper end, is therefore no sign that it's stable. In the other limit, if its carbon can also become graphite with no barrier, which may be too easy, the precursor alone first goes on depositing at 150 °C in rev-vdW-DF2. Only bare C atoms and chains become graphite, so any other fragments can jam the face, and delay that by over 100 K. IrO2 or IrO3 leaves as fast as its vapour pressure in the model allows at 325 to 650 °C in rev-vdW-DF2; 500 to 650 °C in r²SCAN+rVV10; 350 to 650 °C in optB88-vdW. That rate is an upper bound, and the pressure can be several powers of ten off, so any etching, onset or end of growth there is unsure. Up to 400 °C the film is etched as IrO3 in only some functionals (375 to 400 °C in rev-vdW-DF2; 400 °C in optB88-vdW; 50 to 400 °C in RPBE), so that may be their error. At 50 °C that gas's vapour pressure is about 1e-21 Pa in rev-vdW-DF2, 1e-30 Pa in r²SCAN+rVV10, 1e-22 Pa in optB88-vdW and 1e2 Pa in RPBE.", "rev-vdW-DF2": 398.0, "r²SCAN+rVV10": 448.0, "optB88-vdW": 398.0}, {"member": "Ir(111)", "note": "None up to 923 K in RPBE. With shared crowding, 623 K. The cycles already deposit from 348 K in rev-vdW-DF2 (solid C), 398 K in r²SCAN+rVV10 (solid C) and 348 K in optB88-vdW (solid IrO2), and only the favouring of that solid keeps this from counting. How much of it would form wasn't calculated. At 275 °C rev-vdW-DF2 favours solid C after Ir(CH2CHCH2)3, by 1.06 eV an atom; and IrO2 after O2, by 0.44 eV an atom. The model keeps such atoms on top, for another dose to remove, so a real film may be less pure, or that solid. As the precursor lands, a ligand already lets go of much of its hold on the metal, so its binding includes that, and its first barriers aren't those of the whole molecule. Whether a search finds such a form is partly chance, and can make similar precursors' binding differ by over 2 eV. The precursor's carbon has no sink in the model's main runs, so any that stays shuts the face, and limits the growth by assumption. A lack of deposition by the precursor alone, or a window's upper end, is therefore no sign that it's stable. Only bare C atoms and chains become graphite, so any other fragments can jam the face, and delay that by over 100 K. IrO2 or IrO3 leaves as fast as its vapour pressure in the model allows at 325 to 650 °C in rev-vdW-DF2; 500 to 650 °C in r²SCAN+rVV10; 325 to 650 °C in optB88-vdW. That rate is an upper bound, and the pressure can be several powers of ten off, so any etching, onset or end of growth there is unsure. Up to 400 °C the film is etched as IrO3 in only some functionals (400 °C in rev-vdW-DF2; 50 to 400 °C in RPBE), so that may be their error. At 50 °C that gas's vapour pressure is about 1e-21 Pa in rev-vdW-DF2, 1e-30 Pa in r²SCAN+rVV10, 1e-22 Pa in optB88-vdW and 1e2 Pa in RPBE.", "rev-vdW-DF2": 448.0, "r²SCAN+rVV10": 498.0, "optB88-vdW": 473.0}, {"member": "Ir(211)", "note": "None up to 923 K in RPBE. With shared crowding, none. The cycles already deposit from 348 K in rev-vdW-DF2 (solid C), 323 K in r²SCAN+rVV10 (solid C) and 348 K in optB88-vdW (solid C), and only the favouring of that solid keeps this from counting. How much of it would form wasn't calculated. At 300 °C rev-vdW-DF2 favours solid C after Ir(CH2CHCH2)3, by 1.21 eV an atom; and IrO2 after O2, by 0.42 eV an atom. The model keeps such atoms on top, for another dose to remove, so a real film may be less pure, or that solid. In the model all sites are alike, and each fragment and top has the best place that was found, so on this face every site can act as the step's edge, and the terraces have no paths of their own. As the precursor lands, a ligand already lets go of much of its hold on the metal, so its binding includes that, and its first barriers aren't those of the whole molecule. Whether a search finds such a form is partly chance, and can make similar precursors' binding differ by over 2 eV. The precursor's carbon has no sink in the model's main runs, so any that stays shuts the face, and limits the growth by assumption. A lack of deposition by the precursor alone, or a window's upper end, is therefore no sign that it's stable. In the other limit, if its carbon can also become graphite with no barrier, which may be too easy, the precursor alone first goes on depositing at 50 °C in rev-vdW-DF2. Only bare C atoms and chains become graphite, so any other fragments can jam the face, and delay that by over 100 K. IrO2 or IrO3 leaves as fast as its vapour pressure in the model allows at 325 to 650 °C in rev-vdW-DF2; 500 to 650 °C in r²SCAN+rVV10; 325 to 650 °C in optB88-vdW. That rate is an upper bound, and the pressure can be several powers of ten off, so any etching, onset or end of growth there is unsure. Growth counts as self-limited at 225 to 300 °C in rev-vdW-DF2; 250 and 325 °C in r²SCAN+rVV10; 250 and 300 °C in optB88-vdW, though it's unlimited at a lower temperature. Only thresholds tell the two apart, so it may still rise in step with the dose. At 250 °C in rev-vdW-DF2; 250 °C in r²SCAN+rVV10; 250 °C in optB88-vdW the cycles don't settle, but swing, and their mean is given. Such swings need the model's uniform layer, and may not be real. Up to 400 °C the film is etched as IrO3 in only some functionals (100 to 400 °C in RPBE), so that may be their error. At 100 °C that gas's vapour pressure is about 1e-16 Pa in rev-vdW-DF2, 1e-25 Pa in r²SCAN+rVV10, 1e-17 Pa in optB88-vdW and 1e3 Pa in RPBE. In rev-vdW-DF2 at 125 to 475 °C the cycles leave over 1.5 units of adsorbed oxide on each nm². It's crowded by its footprint, a rough rule on which the growth can depend strongly.", "rev-vdW-DF2": 548.0, "r²SCAN+rVV10": 598.0, "optB88-vdW": 573.0}], "agreement": {"margin": 25.0, "all methods": {"on_each_member's_sign": {"agree": 3, "disagree": 0}, "on_each_pair's_order": {"agree": 3, "disagree": 0}}, "r²SCAN+rVV10 against rev-vdW-DF2": {"on_each_member's_sign": {"agree": 3, "disagree": 0}, "on_each_pair's_order": {"agree": 3, "disagree": 0}, "mean_difference": 50.0, "mean_absolute_difference_as_percent_of_the_mean_size": 10.8, "mean_absolute_difference_in_changes_between_members_as_percent_of_their_mean_size": 0.0}, "optB88-vdW against rev-vdW-DF2": {"on_each_member's_sign": {"agree": 3, "disagree": 0}, "on_each_pair's_order": {"agree": 3, "disagree": 0}, "mean_difference": 16.7, "mean_absolute_difference_as_percent_of_the_mean_size": 3.6, "mean_absolute_difference_in_changes_between_members_as_percent_of_their_mean_size": 16.7}}}, {"quantity": "the lowest temperature at which the precursor by itself goes on depositing its metal, or a carbide, nitride, oxide or phosphide of it, in K", "methods_and_checks": ["Our own mean-field simulations of thermal ALD on one face of the film, every 25 °C from 50 to 650 °C, with rate constants from plane-wave DFT: rev-vdW-DF2's structures and vibrations, and each functional's single points. Doses are 10 Pa of the precursor for 2 s and 100 Pa of each co-reactant for 10 s. optB88-vdW is close kin to rev-vdW-DF2, and RPBE has no dispersion, which can give a molecule a false barrier to landing. The model has only the film's own surface and buries free carbon only where a quantity says so, so it can miss the decomposition that ends a real window. It assumes that by-products never return, so that an uphill cycle can run, that a dose of Si or B limits itself, and that just one layer of a compound film can react in a cycle, and mixes freely. It also assumes that H and a co-reactant's own species don't crowd the precursor's, though in DFT's layers they do. Many windows rest on that, so a note gives rev-vdW-DF2's value with shared crowding where it differs. Each cycle has its own list of steps, whose choice can change a carbon-bearing precursor's growth hundreds of times, and decide whether there is any. A full layer can jam, since a step's products need their whole size in it, which can give a false lack of growth. Growth counts as the film's where it's near its composition, the precursor doesn't go on depositing with its residues, and no one foreign solid stays favoured, with over one atom a nm² of its foreign elements on the face, through all the doses (in unlimited growth, the precursor's) of the last cycle, or of most of the last ones where they swing. One usually is after some dose, so a real film may be impure. Growth doesn't count as self-limited where a longer dose of the precursor, or of a co-reactant with Al or Zn, was found to raise the deposit steeply, to several layers. All four functionals put every checked deposition from a halide, a carbonyl or RuO4 too far uphill, by about half of its enthalpy's mean size, so a lack of growth, or etching, may be false even where they agree. This model missed our pass mark against published processes (70% of each outcome right, and temperatures within 50 K, better than guessing their median and 75% in order). So did an earlier version, whose cases guided its changes. It ran at its own doses, on flat faces, and is fitted to no case, but wasn't built blind to any. Growth counted, self-limited or not, at any temperature that the paper tried, unless one foreign solid stayed favoured. The figures are rev-vdW-DF2's. Its new cases are too few for a pass. Of 6 processes that grew the metal, it grew it in 3, but all of those are just old cases with one more dose. In 6 that grew an oxide or a nitride, it grew no metal, but nothing else either. For 7 precursors, its temperatures of decomposition were a mean 219 K from the published ones (42% of the absolute temperature; +162 K with its sign), or 120 K (23%; +40 K) if their carbon can become graphite, against 85 K for guessing their median. Many of the published ones are only upper bounds, and one is disputed. On the old cases, which are no test of the changes, it grew the metal in 19 of the 24 that did (RPBE in 4, and rev-vdW-DF2 in 2 if every adsorbate crowds every other), and wrongly in 3 of the 11 that didn't. It was off by 78 K (16%; +58 K) in 18 lowest reported temperatures of growth, against 47 K for guessing, and by 267 K (50%; +255 K) in 8 of decomposition, or 126 K (24%; +37 K) with graphite, against 86 K. Temperatures outside 50 to 650 °C count as those ends, and without graphite 9 of the 15 precursors didn't decompose below 650 °C. Most of the processes that grew the metal burn the ligands of Ru, Rh or Ir, and none confirms the model's growth from a chloride, or of a silicide or an aluminide. The model also missed our pass mark on published processes for Co, Cu, Ni, Pt, W and four nitrides, with no silicide or aluminide among them. They were listed beforehand, but the model was then changed after runs on closely related cycles, and a few weren't calculated. In rev-vdW-DF2 it grew the metal in 13 of 15 that did (7 if every adsorbate crowds every other, and 4 in RPBE), though two of those were only a Cu precursor's own decomposition. The count stayed at 13 until more of nitrogen's steps were added, which made it 14, but that came after these results had been seen, so the gain is no test. It grew the metal in just 2 of 12 more that had been set aside as poorer tests. It grew a conducting nitride in 2 of 10 that did, and only from 450 °C. Of 28 that gave an oxide, another nitride or nothing, it wrongly grew the conductor in 11 (4 with that crowding), and nothing in 14. With O₂ or O₃ as the only co-reactant, all 12 processes of Co, Cu, Ni and W really gave oxides, but it gave the metal in 7. It was off by a mean 122 K (23% of the absolute temperature; +89 K with its sign) in 11 lowest reported temperatures of growth, most of all on the nitrides, against 79 K for guessing their median. In 11 temperatures of decomposition, many only bounds and none on Cu or Ni, it was off by 264 K (51%; +264 K), or 135 K (26%; +84 K) with graphite, against 66 K. Those figures count as 650 °C the 2 that didn't grow below that, and the 7 that didn't decompose (1 with graphite)."], "members": [{"member": "Ir(100)", "note": "No temperature can be given in rev-vdW-DF2, r²SCAN+rVV10, optB88-vdW and RPBE. The precursor's carbon has no sink in the model's main runs, so any that stays shuts the face, and limits the growth by assumption. A lack of deposition by the precursor alone, or a window's upper end, is therefore no sign that it's stable. In the other limit, if its carbon can also become graphite with no barrier, which may be too easy, the precursor alone first goes on depositing at 150 °C in rev-vdW-DF2. Only bare C atoms and chains become graphite, so any other fragments can jam the face, and delay that by over 100 K."}, {"member": "Ir(111)", "note": "No temperature can be given in RPBE. With shared crowding, 623 K. As the precursor lands, a ligand already lets go of much of its hold on the metal, so its binding includes that, and its first barriers aren't those of the whole molecule. Whether a search finds such a form is partly chance, and can make similar precursors' binding differ by over 2 eV. The precursor's carbon has no sink in the model's main runs, so any that stays shuts the face, and limits the growth by assumption. A lack of deposition by the precursor alone, or a window's upper end, is therefore no sign that it's stable. Only bare C atoms and chains become graphite, so any other fragments can jam the face, and delay that by over 100 K.", "rev-vdW-DF2": 673.0, "r²SCAN+rVV10": 573.0, "optB88-vdW": 648.0}, {"member": "Ir(211)", "note": "Perhaps lower in rev-vdW-DF2, r²SCAN+rVV10 and optB88-vdW. In the model all sites are alike, and each fragment and top has the best place that was found, so on this face every site can act as the step's edge, and the terraces have no paths of their own. As the precursor lands, a ligand already lets go of much of its hold on the metal, so its binding includes that, and its first barriers aren't those of the whole molecule. Whether a search finds such a form is partly chance, and can make similar precursors' binding differ by over 2 eV. The precursor's carbon has no sink in the model's main runs, so any that stays shuts the face, and limits the growth by assumption. A lack of deposition by the precursor alone, or a window's upper end, is therefore no sign that it's stable. In the other limit, if its carbon can also become graphite with no barrier, which may be too easy, the precursor alone first goes on depositing at 50 °C in rev-vdW-DF2. Only bare C atoms and chains become graphite, so any other fragments can jam the face, and delay that by over 100 K.", "rev-vdW-DF2": 323.0, "r²SCAN+rVV10": 323.0, "optB88-vdW": 323.0, "RPBE": 523.0}], "agreement": {"margin": 25.0, "all methods but RPBE": {"on_each_member's_sign": {"agree": 2, "disagree": 0}, "on_each_pair's_order": {"agree": 1, "disagree": 0}}, "all methods": {"on_each_member's_sign": {"agree": 2, "disagree": 0}, "on_each_pair's_order": {"agree": 1, "disagree": 0}}, "r²SCAN+rVV10 against rev-vdW-DF2": {"on_each_member's_sign": {"agree": 2, "disagree": 0}, "on_each_pair's_order": {"agree": 1, "disagree": 0}, "mean_difference": -50.0, "mean_absolute_difference_as_percent_of_the_mean_size": 10.0, "mean_absolute_difference_in_changes_between_members_as_percent_of_their_mean_size": 28.6}, "optB88-vdW against rev-vdW-DF2": {"on_each_member's_sign": {"agree": 2, "disagree": 0}, "on_each_pair's_order": {"agree": 1, "disagree": 0}, "mean_difference": -12.5, "mean_absolute_difference_as_percent_of_the_mean_size": 2.5, "mean_absolute_difference_in_changes_between_members_as_percent_of_their_mean_size": 7.1}}}, {"quantity": "the lowest temperature at which one dose of the precursor by itself leaves a C atom a nm² in broken ligands, in K", "methods_and_checks": ["Our own mean-field simulations of thermal ALD on one face of the film, every 25 °C from 50 to 650 °C, with rate constants from plane-wave DFT: rev-vdW-DF2's structures and vibrations, and each functional's single points. Doses are 10 Pa of the precursor for 2 s and 100 Pa of each co-reactant for 10 s. optB88-vdW is close kin to rev-vdW-DF2, and RPBE has no dispersion, which can give a molecule a false barrier to landing. The model has only the film's own surface and buries free carbon only where a quantity says so, so it can miss the decomposition that ends a real window. It assumes that by-products never return, so that an uphill cycle can run, that a dose of Si or B limits itself, and that just one layer of a compound film can react in a cycle, and mixes freely. It also assumes that H and a co-reactant's own species don't crowd the precursor's, though in DFT's layers they do. Many windows rest on that, so a note gives rev-vdW-DF2's value with shared crowding where it differs. Each cycle has its own list of steps, whose choice can change a carbon-bearing precursor's growth hundreds of times, and decide whether there is any. A full layer can jam, since a step's products need their whole size in it, which can give a false lack of growth. Growth counts as the film's where it's near its composition, the precursor doesn't go on depositing with its residues, and no one foreign solid stays favoured, with over one atom a nm² of its foreign elements on the face, through all the doses (in unlimited growth, the precursor's) of the last cycle, or of most of the last ones where they swing. One usually is after some dose, so a real film may be impure. Growth doesn't count as self-limited where a longer dose of the precursor, or of a co-reactant with Al or Zn, was found to raise the deposit steeply, to several layers. All four functionals put every checked deposition from a halide, a carbonyl or RuO4 too far uphill, by about half of its enthalpy's mean size, so a lack of growth, or etching, may be false even where they agree. This model missed our pass mark against published processes (70% of each outcome right, and temperatures within 50 K, better than guessing their median and 75% in order). So did an earlier version, whose cases guided its changes. It ran at its own doses, on flat faces, and is fitted to no case, but wasn't built blind to any. Growth counted, self-limited or not, at any temperature that the paper tried, unless one foreign solid stayed favoured. The figures are rev-vdW-DF2's. Its new cases are too few for a pass. Of 6 processes that grew the metal, it grew it in 3, but all of those are just old cases with one more dose. In 6 that grew an oxide or a nitride, it grew no metal, but nothing else either. For 7 precursors, its temperatures of decomposition were a mean 219 K from the published ones (42% of the absolute temperature; +162 K with its sign), or 120 K (23%; +40 K) if their carbon can become graphite, against 85 K for guessing their median. Many of the published ones are only upper bounds, and one is disputed. On the old cases, which are no test of the changes, it grew the metal in 19 of the 24 that did (RPBE in 4, and rev-vdW-DF2 in 2 if every adsorbate crowds every other), and wrongly in 3 of the 11 that didn't. It was off by 78 K (16%; +58 K) in 18 lowest reported temperatures of growth, against 47 K for guessing, and by 267 K (50%; +255 K) in 8 of decomposition, or 126 K (24%; +37 K) with graphite, against 86 K. Temperatures outside 50 to 650 °C count as those ends, and without graphite 9 of the 15 precursors didn't decompose below 650 °C. Most of the processes that grew the metal burn the ligands of Ru, Rh or Ir, and none confirms the model's growth from a chloride, or of a silicide or an aluminide. The model also missed our pass mark on published processes for Co, Cu, Ni, Pt, W and four nitrides, with no silicide or aluminide among them. They were listed beforehand, but the model was then changed after runs on closely related cycles, and a few weren't calculated. In rev-vdW-DF2 it grew the metal in 13 of 15 that did (7 if every adsorbate crowds every other, and 4 in RPBE), though two of those were only a Cu precursor's own decomposition. The count stayed at 13 until more of nitrogen's steps were added, which made it 14, but that came after these results had been seen, so the gain is no test. It grew the metal in just 2 of 12 more that had been set aside as poorer tests. It grew a conducting nitride in 2 of 10 that did, and only from 450 °C. Of 28 that gave an oxide, another nitride or nothing, it wrongly grew the conductor in 11 (4 with that crowding), and nothing in 14. With O₂ or O₃ as the only co-reactant, all 12 processes of Co, Cu, Ni and W really gave oxides, but it gave the metal in 7. It was off by a mean 122 K (23% of the absolute temperature; +89 K with its sign) in 11 lowest reported temperatures of growth, most of all on the nitrides, against 79 K for guessing their median. In 11 temperatures of decomposition, many only bounds and none on Cu or Ni, it was off by 264 K (51%; +264 K), or 135 K (26%; +84 K) with graphite, against 66 K. Those figures count as 650 °C the 2 that didn't grow below that, and the 7 that didn't decompose (1 with graphite)."], "members": [{"member": "Ir(100)", "note": "Perhaps lower in rev-vdW-DF2, r²SCAN+rVV10 and optB88-vdW. The precursor's carbon has no sink in the model's main runs, so any that stays shuts the face, and limits the growth by assumption. A lack of deposition by the precursor alone, or a window's upper end, is therefore no sign that it's stable. In the other limit, if its carbon can also become graphite with no barrier, which may be too easy, the precursor alone first goes on depositing at 150 °C in rev-vdW-DF2. Only bare C atoms and chains become graphite, so any other fragments can jam the face, and delay that by over 100 K.", "rev-vdW-DF2": 323.0, "r²SCAN+rVV10": 323.0, "optB88-vdW": 323.0, "RPBE": 698.0}, {"member": "Ir(111)", "note": "None up to 923 K in RPBE. Perhaps lower in rev-vdW-DF2, r²SCAN+rVV10 and optB88-vdW. As the precursor lands, a ligand already lets go of much of its hold on the metal, so its binding includes that, and its first barriers aren't those of the whole molecule. Whether a search finds such a form is partly chance, and can make similar precursors' binding differ by over 2 eV. The precursor's carbon has no sink in the model's main runs, so any that stays shuts the face, and limits the growth by assumption. A lack of deposition by the precursor alone, or a window's upper end, is therefore no sign that it's stable. Only bare C atoms and chains become graphite, so any other fragments can jam the face, and delay that by over 100 K.", "rev-vdW-DF2": 323.0, "r²SCAN+rVV10": 323.0, "optB88-vdW": 323.0}, {"member": "Ir(211)", "note": "Perhaps lower in rev-vdW-DF2, r²SCAN+rVV10, optB88-vdW and RPBE. In the model all sites are alike, and each fragment and top has the best place that was found, so on this face every site can act as the step's edge, and the terraces have no paths of their own. As the precursor lands, a ligand already lets go of much of its hold on the metal, so its binding includes that, and its first barriers aren't those of the whole molecule. Whether a search finds such a form is partly chance, and can make similar precursors' binding differ by over 2 eV. The precursor's carbon has no sink in the model's main runs, so any that stays shuts the face, and limits the growth by assumption. A lack of deposition by the precursor alone, or a window's upper end, is therefore no sign that it's stable. In the other limit, if its carbon can also become graphite with no barrier, which may be too easy, the precursor alone first goes on depositing at 50 °C in rev-vdW-DF2. Only bare C atoms and chains become graphite, so any other fragments can jam the face, and delay that by over 100 K.", "rev-vdW-DF2": 323.0, "r²SCAN+rVV10": 323.0, "optB88-vdW": 323.0, "RPBE": 323.0}], "agreement": {"margin": 25.0, "all methods but RPBE": {"on_each_member's_sign": {"agree": 3, "disagree": 0}, "on_each_pair's_order": {"agree": 0, "disagree": 0, "too_close_to_tell": 3}}, "all methods": {"on_each_member's_sign": {"agree": 3, "disagree": 0}, "on_each_pair's_order": {"agree": 0, "disagree": 0, "too_close_to_tell": 3}}, "r²SCAN+rVV10 against rev-vdW-DF2": {"on_each_member's_sign": {"agree": 3, "disagree": 0}, "on_each_pair's_order": {"agree": 0, "disagree": 0, "too_close_to_tell": 3}, "mean_difference": 0.0, "mean_absolute_difference_as_percent_of_the_mean_size": 0.0, "mean_absolute_difference_in_changes_between_members_as_percent_of_their_mean_size": null}, "optB88-vdW against rev-vdW-DF2": {"on_each_member's_sign": {"agree": 3, "disagree": 0}, "on_each_pair's_order": {"agree": 0, "disagree": 0, "too_close_to_tell": 3}, "mean_difference": 0.0, "mean_absolute_difference_as_percent_of_the_mean_size": 0.0, "mean_absolute_difference_in_changes_between_members_as_percent_of_their_mean_size": null}, "RPBE against rev-vdW-DF2": {"on_each_member's_sign": {"agree": 2, "disagree": 0}, "on_each_pair's_order": {"agree": 0, "disagree": 0, "too_close_to_tell": 1}, "mean_difference": 188.0, "mean_absolute_difference_as_percent_of_the_mean_size": 58.0, "mean_absolute_difference_in_changes_between_members_as_percent_of_their_mean_size": null}}}, {"quantity": "the lowest temperature at which the precursor by itself goes on depositing if its carbon can also become graphite with no barrier, in K", "methods_and_checks": ["Our own mean-field simulations of thermal ALD on one face of the film, every 25 °C from 50 to 650 °C, with rate constants from plane-wave DFT: rev-vdW-DF2's structures and vibrations, and each functional's single points. Doses are 10 Pa of the precursor for 2 s and 100 Pa of each co-reactant for 10 s. optB88-vdW is close kin to rev-vdW-DF2, and RPBE has no dispersion, which can give a molecule a false barrier to landing. The model has only the film's own surface and buries free carbon only where a quantity says so, so it can miss the decomposition that ends a real window. It assumes that by-products never return, so that an uphill cycle can run, that a dose of Si or B limits itself, and that just one layer of a compound film can react in a cycle, and mixes freely. It also assumes that H and a co-reactant's own species don't crowd the precursor's, though in DFT's layers they do. Many windows rest on that, so a note gives rev-vdW-DF2's value with shared crowding where it differs. Each cycle has its own list of steps, whose choice can change a carbon-bearing precursor's growth hundreds of times, and decide whether there is any. A full layer can jam, since a step's products need their whole size in it, which can give a false lack of growth. Growth counts as the film's where it's near its composition, the precursor doesn't go on depositing with its residues, and no one foreign solid stays favoured, with over one atom a nm² of its foreign elements on the face, through all the doses (in unlimited growth, the precursor's) of the last cycle, or of most of the last ones where they swing. One usually is after some dose, so a real film may be impure. Growth doesn't count as self-limited where a longer dose of the precursor, or of a co-reactant with Al or Zn, was found to raise the deposit steeply, to several layers. All four functionals put every checked deposition from a halide, a carbonyl or RuO4 too far uphill, by about half of its enthalpy's mean size, so a lack of growth, or etching, may be false even where they agree. This model missed our pass mark against published processes (70% of each outcome right, and temperatures within 50 K, better than guessing their median and 75% in order). So did an earlier version, whose cases guided its changes. It ran at its own doses, on flat faces, and is fitted to no case, but wasn't built blind to any. Growth counted, self-limited or not, at any temperature that the paper tried, unless one foreign solid stayed favoured. The figures are rev-vdW-DF2's. Its new cases are too few for a pass. Of 6 processes that grew the metal, it grew it in 3, but all of those are just old cases with one more dose. In 6 that grew an oxide or a nitride, it grew no metal, but nothing else either. For 7 precursors, its temperatures of decomposition were a mean 219 K from the published ones (42% of the absolute temperature; +162 K with its sign), or 120 K (23%; +40 K) if their carbon can become graphite, against 85 K for guessing their median. Many of the published ones are only upper bounds, and one is disputed. On the old cases, which are no test of the changes, it grew the metal in 19 of the 24 that did (RPBE in 4, and rev-vdW-DF2 in 2 if every adsorbate crowds every other), and wrongly in 3 of the 11 that didn't. It was off by 78 K (16%; +58 K) in 18 lowest reported temperatures of growth, against 47 K for guessing, and by 267 K (50%; +255 K) in 8 of decomposition, or 126 K (24%; +37 K) with graphite, against 86 K. Temperatures outside 50 to 650 °C count as those ends, and without graphite 9 of the 15 precursors didn't decompose below 650 °C. Most of the processes that grew the metal burn the ligands of Ru, Rh or Ir, and none confirms the model's growth from a chloride, or of a silicide or an aluminide. The model also missed our pass mark on published processes for Co, Cu, Ni, Pt, W and four nitrides, with no silicide or aluminide among them. They were listed beforehand, but the model was then changed after runs on closely related cycles, and a few weren't calculated. In rev-vdW-DF2 it grew the metal in 13 of 15 that did (7 if every adsorbate crowds every other, and 4 in RPBE), though two of those were only a Cu precursor's own decomposition. The count stayed at 13 until more of nitrogen's steps were added, which made it 14, but that came after these results had been seen, so the gain is no test. It grew the metal in just 2 of 12 more that had been set aside as poorer tests. It grew a conducting nitride in 2 of 10 that did, and only from 450 °C. Of 28 that gave an oxide, another nitride or nothing, it wrongly grew the conductor in 11 (4 with that crowding), and nothing in 14. With O₂ or O₃ as the only co-reactant, all 12 processes of Co, Cu, Ni and W really gave oxides, but it gave the metal in 7. It was off by a mean 122 K (23% of the absolute temperature; +89 K with its sign) in 11 lowest reported temperatures of growth, most of all on the nitrides, against 79 K for guessing their median. In 11 temperatures of decomposition, many only bounds and none on Cu or Ni, it was off by 264 K (51%; +264 K), or 135 K (26%; +84 K) with graphite, against 66 K. Those figures count as 650 °C the 2 that didn't grow below that, and the 7 that didn't decompose (1 with graphite)."], "members": [{"member": "Ir(100)", "note": "No temperature can be given in RPBE. With shared crowding, 473 K. The precursor's carbon has no sink in the model's main runs, so any that stays shuts the face, and limits the growth by assumption. A lack of deposition by the precursor alone, or a window's upper end, is therefore no sign that it's stable. In the other limit, if its carbon can also become graphite with no barrier, which may be too easy, the precursor alone first goes on depositing at 150 °C in rev-vdW-DF2. Only bare C atoms and chains become graphite, so any other fragments can jam the face, and delay that by over 100 K.", "rev-vdW-DF2": 423.0, "r²SCAN+rVV10": 448.0, "optB88-vdW": 423.0}, {"member": "Ir(111)", "note": "No temperature can be given in RPBE. As the precursor lands, a ligand already lets go of much of its hold on the metal, so its binding includes that, and its first barriers aren't those of the whole molecule. Whether a search finds such a form is partly chance, and can make similar precursors' binding differ by over 2 eV. The precursor's carbon has no sink in the model's main runs, so any that stays shuts the face, and limits the growth by assumption. A lack of deposition by the precursor alone, or a window's upper end, is therefore no sign that it's stable. Only bare C atoms and chains become graphite, so any other fragments can jam the face, and delay that by over 100 K.", "rev-vdW-DF2": 473.0, "r²SCAN+rVV10": 523.0, "optB88-vdW": 473.0}, {"member": "Ir(211)", "note": "Perhaps lower in rev-vdW-DF2, r²SCAN+rVV10 and optB88-vdW. In the model all sites are alike, and each fragment and top has the best place that was found, so on this face every site can act as the step's edge, and the terraces have no paths of their own. As the precursor lands, a ligand already lets go of much of its hold on the metal, so its binding includes that, and its first barriers aren't those of the whole molecule. Whether a search finds such a form is partly chance, and can make similar precursors' binding differ by over 2 eV. The precursor's carbon has no sink in the model's main runs, so any that stays shuts the face, and limits the growth by assumption. A lack of deposition by the precursor alone, or a window's upper end, is therefore no sign that it's stable. In the other limit, if its carbon can also become graphite with no barrier, which may be too easy, the precursor alone first goes on depositing at 50 °C in rev-vdW-DF2. Only bare C atoms and chains become graphite, so any other fragments can jam the face, and delay that by over 100 K.", "rev-vdW-DF2": 323.0, "r²SCAN+rVV10": 323.0, "optB88-vdW": 323.0, "RPBE": 523.0}], "agreement": {"margin": 25.0, "all methods but RPBE": {"on_each_member's_sign": {"agree": 3, "disagree": 0}, "on_each_pair's_order": {"agree": 3, "disagree": 0}}, "all methods": {"on_each_member's_sign": {"agree": 3, "disagree": 0}, "on_each_pair's_order": {"agree": 3, "disagree": 0}}, "r²SCAN+rVV10 against rev-vdW-DF2": {"on_each_member's_sign": {"agree": 3, "disagree": 0}, "on_each_pair's_order": {"agree": 3, "disagree": 0}, "mean_difference": 25.0, "mean_absolute_difference_as_percent_of_the_mean_size": 6.2, "mean_absolute_difference_in_changes_between_members_as_percent_of_their_mean_size": 33.3}, "optB88-vdW against rev-vdW-DF2": {"on_each_member's_sign": {"agree": 3, "disagree": 0}, "on_each_pair's_order": {"agree": 3, "disagree": 0}, "mean_difference": 0.0, "mean_absolute_difference_as_percent_of_the_mean_size": 0.0, "mean_absolute_difference_in_changes_between_members_as_percent_of_their_mean_size": 0.0}}}, {"quantity": "the width of the film's window of self-limited growth up to 400 °C, in K (25 for each temperature in it)", "methods_and_checks": ["Our own mean-field simulations of thermal ALD on one face of the film, every 25 °C from 50 to 650 °C, with rate constants from plane-wave DFT: rev-vdW-DF2's structures and vibrations, and each functional's single points. Doses are 10 Pa of the precursor for 2 s and 100 Pa of each co-reactant for 10 s. optB88-vdW is close kin to rev-vdW-DF2, and RPBE has no dispersion, which can give a molecule a false barrier to landing. The model has only the film's own surface and buries free carbon only where a quantity says so, so it can miss the decomposition that ends a real window. It assumes that by-products never return, so that an uphill cycle can run, that a dose of Si or B limits itself, and that just one layer of a compound film can react in a cycle, and mixes freely. It also assumes that H and a co-reactant's own species don't crowd the precursor's, though in DFT's layers they do. Many windows rest on that, so a note gives rev-vdW-DF2's value with shared crowding where it differs. Each cycle has its own list of steps, whose choice can change a carbon-bearing precursor's growth hundreds of times, and decide whether there is any. A full layer can jam, since a step's products need their whole size in it, which can give a false lack of growth. Growth counts as the film's where it's near its composition, the precursor doesn't go on depositing with its residues, and no one foreign solid stays favoured, with over one atom a nm² of its foreign elements on the face, through all the doses (in unlimited growth, the precursor's) of the last cycle, or of most of the last ones where they swing. One usually is after some dose, so a real film may be impure. Growth doesn't count as self-limited where a longer dose of the precursor, or of a co-reactant with Al or Zn, was found to raise the deposit steeply, to several layers. All four functionals put every checked deposition from a halide, a carbonyl or RuO4 too far uphill, by about half of its enthalpy's mean size, so a lack of growth, or etching, may be false even where they agree. This model missed our pass mark against published processes (70% of each outcome right, and temperatures within 50 K, better than guessing their median and 75% in order). So did an earlier version, whose cases guided its changes. It ran at its own doses, on flat faces, and is fitted to no case, but wasn't built blind to any. Growth counted, self-limited or not, at any temperature that the paper tried, unless one foreign solid stayed favoured. The figures are rev-vdW-DF2's. Its new cases are too few for a pass. Of 6 processes that grew the metal, it grew it in 3, but all of those are just old cases with one more dose. In 6 that grew an oxide or a nitride, it grew no metal, but nothing else either. For 7 precursors, its temperatures of decomposition were a mean 219 K from the published ones (42% of the absolute temperature; +162 K with its sign), or 120 K (23%; +40 K) if their carbon can become graphite, against 85 K for guessing their median. Many of the published ones are only upper bounds, and one is disputed. On the old cases, which are no test of the changes, it grew the metal in 19 of the 24 that did (RPBE in 4, and rev-vdW-DF2 in 2 if every adsorbate crowds every other), and wrongly in 3 of the 11 that didn't. It was off by 78 K (16%; +58 K) in 18 lowest reported temperatures of growth, against 47 K for guessing, and by 267 K (50%; +255 K) in 8 of decomposition, or 126 K (24%; +37 K) with graphite, against 86 K. Temperatures outside 50 to 650 °C count as those ends, and without graphite 9 of the 15 precursors didn't decompose below 650 °C. Most of the processes that grew the metal burn the ligands of Ru, Rh or Ir, and none confirms the model's growth from a chloride, or of a silicide or an aluminide. The model also missed our pass mark on published processes for Co, Cu, Ni, Pt, W and four nitrides, with no silicide or aluminide among them. They were listed beforehand, but the model was then changed after runs on closely related cycles, and a few weren't calculated. In rev-vdW-DF2 it grew the metal in 13 of 15 that did (7 if every adsorbate crowds every other, and 4 in RPBE), though two of those were only a Cu precursor's own decomposition. The count stayed at 13 until more of nitrogen's steps were added, which made it 14, but that came after these results had been seen, so the gain is no test. It grew the metal in just 2 of 12 more that had been set aside as poorer tests. It grew a conducting nitride in 2 of 10 that did, and only from 450 °C. Of 28 that gave an oxide, another nitride or nothing, it wrongly grew the conductor in 11 (4 with that crowding), and nothing in 14. With O₂ or O₃ as the only co-reactant, all 12 processes of Co, Cu, Ni and W really gave oxides, but it gave the metal in 7. It was off by a mean 122 K (23% of the absolute temperature; +89 K with its sign) in 11 lowest reported temperatures of growth, most of all on the nitrides, against 79 K for guessing their median. In 11 temperatures of decomposition, many only bounds and none on Cu or Ni, it was off by 264 K (51%; +264 K), or 135 K (26%; +84 K) with graphite, against 66 K. Those figures count as 650 °C the 2 that didn't grow below that, and the 7 that didn't decompose (1 with graphite)."], "members": [{"member": "Ir(100)", "note": "With shared crowding, 0 K. The precursor's own deposition leaves 50 K of rev-vdW-DF2's window if its carbon can also become graphite with no barrier. At 250 °C rev-vdW-DF2 favours solid C after Ir(CH2CHCH2)3, by 0.52 eV an atom; and IrO2 after O2, by 0.47 eV an atom. The model keeps such atoms on top, for another dose to remove, so a real film may be less pure, or that solid. The precursor's carbon has no sink in the model's main runs, so any that stays shuts the face, and limits the growth by assumption. A lack of deposition by the precursor alone, or a window's upper end, is therefore no sign that it's stable. In the other limit, if its carbon can also become graphite with no barrier, which may be too easy, the precursor alone first goes on depositing at 150 °C in rev-vdW-DF2. Only bare C atoms and chains become graphite, so any other fragments can jam the face, and delay that by over 100 K. IrO2 or IrO3 leaves as fast as its vapour pressure in the model allows at 325 to 650 °C in rev-vdW-DF2; 500 to 650 °C in r²SCAN+rVV10; 350 to 650 °C in optB88-vdW. That rate is an upper bound, and the pressure can be several powers of ten off, so any etching, onset or end of growth there is unsure. Up to 400 °C the film is etched as IrO3 in only some functionals (375 to 400 °C in rev-vdW-DF2; 400 °C in optB88-vdW; 50 to 400 °C in RPBE), so that may be their error. At 50 °C that gas's vapour pressure is about 1e-21 Pa in rev-vdW-DF2, 1e-30 Pa in r²SCAN+rVV10, 1e-22 Pa in optB88-vdW and 1e2 Pa in RPBE.", "rev-vdW-DF2": 250.0, "r²SCAN+rVV10": 250.0, "optB88-vdW": 275.0, "RPBE": 0.0}, {"member": "Ir(111)", "note": "With shared crowding, 25 K. The precursor's own deposition leaves 25 K of rev-vdW-DF2's window if its carbon can also become graphite with no barrier. At 275 °C rev-vdW-DF2 favours solid C after Ir(CH2CHCH2)3, by 1.06 eV an atom; and IrO2 after O2, by 0.44 eV an atom. The model keeps such atoms on top, for another dose to remove, so a real film may be less pure, or that solid. As the precursor lands, a ligand already lets go of much of its hold on the metal, so its binding includes that, and its first barriers aren't those of the whole molecule. Whether a search finds such a form is partly chance, and can make similar precursors' binding differ by over 2 eV. The precursor's carbon has no sink in the model's main runs, so any that stays shuts the face, and limits the growth by assumption. A lack of deposition by the precursor alone, or a window's upper end, is therefore no sign that it's stable. Only bare C atoms and chains become graphite, so any other fragments can jam the face, and delay that by over 100 K. IrO2 or IrO3 leaves as fast as its vapour pressure in the model allows at 325 to 650 °C in rev-vdW-DF2; 500 to 650 °C in r²SCAN+rVV10; 325 to 650 °C in optB88-vdW. That rate is an upper bound, and the pressure can be several powers of ten off, so any etching, onset or end of growth there is unsure. Up to 400 °C the film is etched as IrO3 in only some functionals (400 °C in rev-vdW-DF2; 50 to 400 °C in RPBE), so that may be their error. At 50 °C that gas's vapour pressure is about 1e-21 Pa in rev-vdW-DF2, 1e-30 Pa in r²SCAN+rVV10, 1e-22 Pa in optB88-vdW and 1e2 Pa in RPBE.", "r²SCAN+rVV10": 125.0, "RPBE": 0.0}, {"member": "Ir(211)", "note": "With shared crowding, 0 K. The precursor's own deposition leaves 25 K of rev-vdW-DF2's window if its carbon can also become graphite with no barrier. At 300 °C rev-vdW-DF2 favours solid C after Ir(CH2CHCH2)3, by 1.21 eV an atom; and IrO2 after O2, by 0.42 eV an atom. The model keeps such atoms on top, for another dose to remove, so a real film may be less pure, or that solid. In the model all sites are alike, and each fragment and top has the best place that was found, so on this face every site can act as the step's edge, and the terraces have no paths of their own. As the precursor lands, a ligand already lets go of much of its hold on the metal, so its binding includes that, and its first barriers aren't those of the whole molecule. Whether a search finds such a form is partly chance, and can make similar precursors' binding differ by over 2 eV. The precursor's carbon has no sink in the model's main runs, so any that stays shuts the face, and limits the growth by assumption. A lack of deposition by the precursor alone, or a window's upper end, is therefore no sign that it's stable. In the other limit, if its carbon can also become graphite with no barrier, which may be too easy, the precursor alone first goes on depositing at 50 °C in rev-vdW-DF2. Only bare C atoms and chains become graphite, so any other fragments can jam the face, and delay that by over 100 K. IrO2 or IrO3 leaves as fast as its vapour pressure in the model allows at 325 to 650 °C in rev-vdW-DF2; 500 to 650 °C in r²SCAN+rVV10; 325 to 650 °C in optB88-vdW. That rate is an upper bound, and the pressure can be several powers of ten off, so any etching, onset or end of growth there is unsure. Growth counts as self-limited at 225 to 300 °C in rev-vdW-DF2; 250 and 325 °C in r²SCAN+rVV10; 250 and 300 °C in optB88-vdW, though it's unlimited at a lower temperature. Only thresholds tell the two apart, so it may still rise in step with the dose. At 250 °C in rev-vdW-DF2; 250 °C in r²SCAN+rVV10; 250 °C in optB88-vdW the cycles don't settle, but swing, and their mean is given. Such swings need the model's uniform layer, and may not be real. Up to 400 °C the film is etched as IrO3 in only some functionals (100 to 400 °C in RPBE), so that may be their error. At 100 °C that gas's vapour pressure is about 1e-16 Pa in rev-vdW-DF2, 1e-25 Pa in r²SCAN+rVV10, 1e-17 Pa in optB88-vdW and 1e3 Pa in RPBE. In rev-vdW-DF2 at 125 to 475 °C the cycles leave over 1.5 units of adsorbed oxide on each nm². It's crowded by its footprint, a rough rule on which the growth can depend strongly.", "rev-vdW-DF2": 50.0, "r²SCAN+rVV10": 25.0, "optB88-vdW": 25.0, "RPBE": 0.0}]}]}